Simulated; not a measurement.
{"formula": "SrScIn2", "space_group": "P4/mmm", "property": "Bader charges", "method": {"name": "r²SCAN, with Bader's analysis of the density", "program": "our DFT code", "known_error": "In our tests on over 100 crystals, our DFT code's and VASP's mean charges of an element differed by 0.01 e in the median, and by about 0.3 e at most, in perchlorates, where our DFT code's match a calculation with all the electrons."}, "notes": ["A Bader charge is not an oxidation state: in a salt it's usually smaller, and in an alloy it also counts how the atoms share the space.", "Our own script averages the atoms' charges, and gives any maximum of the density on a bond between two like atoms of a non-metal or metalloid to those atoms.", "Electrons between the atoms, as in an electride, count as an atom's unless the density has a maximum there."], "caution": "The crystal's structure or ground state is in some doubt; see the notes after the results.", "structure": {"cell": {"a": 4.897, "c": 4.529}, "sites": [["Sc", "1a", 0, 0, 0], ["Sr", "1c", 0.5, 0.5, 0], ["In", "2e", 0, 0.5, 0.5]], "relaxed_in": "r²SCAN", "starting_structure": "a guess, made by putting other elements into a known structure and scaling its cell"}, "values": {"mean_charges_e": {"Sr": 1.2, "Sc": 1.27, "In": -1.24}, "mean_basin_volumes_Å3": {"Sc": 16.5, "Sr": 19.1, "In": 36.5}}, "ground_state": {"method": "r²SCAN", "program": "our DFT code", "energy_above_hull_meV_per_atom": 197, "magnetic_order": "none"}, "notes_on_the_results": {"notes": ["The remaining notes are on the crystal's structure and ground state.", "Started from a learned potential's guess instead, DFT relaxes the crystal into another form, with space group P4/mmm and 27.37 Å³ per atom, which is 6 meV per atom lower, and which the energy above the hull doesn't count."]}, "run_times": {"this_property": ["Our DFT code, r²SCAN single point with Bader charges (4 atoms, 1,936 k-points): 12 s on 4 vCPUs (AMD EPYC)."]}}